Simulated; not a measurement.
{"series": "Adsorption of AlCl3 on the bare (110) faces of rutile oxides, beyond DFT", "what_changes": "the metal", "about": "These values are gathered from the members' own records, and the series may have further members that aren't given here. A pair of members is compared in the methods that have both. The methods disagree on it if two put it in opposite orders, each by more than any stated margin, and it's otherwise too close to tell if one is within that margin. Signs are counted likewise. A percentage is null where the mean size is within the margin. Agreement between methods doesn't show that they're right.", "quantities": [{"quantity": "adsorption energy, in eV", "methods_and_checks": ["Plane-wave PAW DFT, with one adsorbate in a periodic slab's cell. A learned potential proposed the poses, r²SCAN+rVV10 relaxed the best, and the other functionals took its lowest structure, which they relaxed again on metals and left as it was elsewhere, so another form may be lower in them. Each value is for the lowest structure found in which the adsorbate stays whole, counted from the clean slab and the free adsorbate, and is negative for binding. A member that reacted in every start, or in effect in its lowest structure, is missing. Reactions weren't searched for and no barrier was calculated, so a member with no remark on a lower product may be only metastable too. Members can also differ in their cell, as each one's coverage shows, and unlike surfaces in their slab's thickness and in how fully they're ended. The methods beyond DFT are single points on r²SCAN+rVV10's structures. The RPA takes the whole slab and PBEsol's orbitals, and rSE adds renormalised single excitations. A CCSD(T)-corrected value is RPA+rSE's on the slab, or failing that r²SCAN+rVV10's, plus CCSD(T)'s difference from it on a capped cluster."], "members": [{"member": "bare rutile TiO₂(110)", "note": "0.9 per nm²; Cl bonded to the surface's Ti at 2.42 Å; counted from the monomer, though its vapour can be largely dimers; in r²SCAN+rVV10 its class is unchecked against measurements; in RPA+rSE its class is unchecked against measurements", "RPA+rSE": -3.08, "RPA": -2.21, "r²SCAN+rVV10": -2.61, "rev-vdW-DF2": -2.24, "RPBE-D3": -2.0, "HSE06-D3": -2.83, "ωB97M-V": -2.62}, {"member": "bare rutile SnO₂(110)", "note": "0.8 per nm²; Al bonded to the surface's O at 1.90 Å, with 2 Al–Cl bonds much stretched; counted from the monomer, though its vapour can be largely dimers; in r²SCAN+rVV10 its class is unchecked against measurements; its own record has a doubt; in RPA+rSE its class is unchecked against measurements", "RPA+rSE": -3.08, "RPA": -3.06, "r²SCAN+rVV10": -3.47, "rev-vdW-DF2": -2.95, "RPBE-D3": -2.68, "HSE06-D3": -3.59, "ωB97M-V": -3.63}], "agreement": {"margin": 0.05, "all methods": {"on_each_member's_sign": {"agree": 2, "disagree": 0}, "on_each_pair's_order": {"agree": 0, "disagree": 0, "too_close_to_tell": 1}}, "RPA against RPA+rSE": {"on_each_member's_sign": {"agree": 2, "disagree": 0}, "on_each_pair's_order": {"agree": 0, "disagree": 0, "too_close_to_tell": 1}, "mean_difference": 0.445, "mean_absolute_difference_as_percent_of_the_mean_size": 14.4, "mean_absolute_difference_in_changes_between_members_as_percent_of_their_mean_size": null}, "r²SCAN+rVV10 against RPA+rSE": {"on_each_member's_sign": {"agree": 2, "disagree": 0}, "on_each_pair's_order": {"agree": 0, "disagree": 0, "too_close_to_tell": 1}, "mean_difference": 0.04, "mean_absolute_difference_as_percent_of_the_mean_size": 14.0, "mean_absolute_difference_in_changes_between_members_as_percent_of_their_mean_size": null}, "rev-vdW-DF2 against RPA+rSE": {"on_each_member's_sign": {"agree": 2, "disagree": 0}, "on_each_pair's_order": {"agree": 0, "disagree": 0, "too_close_to_tell": 1}, "mean_difference": 0.485, "mean_absolute_difference_as_percent_of_the_mean_size": 15.7, "mean_absolute_difference_in_changes_between_members_as_percent_of_their_mean_size": null}, "RPBE-D3 against RPA+rSE": {"on_each_member's_sign": {"agree": 2, "disagree": 0}, "on_each_pair's_order": {"agree": 0, "disagree": 0, "too_close_to_tell": 1}, "mean_difference": 0.74, "mean_absolute_difference_as_percent_of_the_mean_size": 24.0, "mean_absolute_difference_in_changes_between_members_as_percent_of_their_mean_size": null}, "HSE06-D3 against RPA+rSE": {"on_each_member's_sign": {"agree": 2, "disagree": 0}, "on_each_pair's_order": {"agree": 0, "disagree": 0, "too_close_to_tell": 1}, "mean_difference": -0.13, "mean_absolute_difference_as_percent_of_the_mean_size": 12.3, "mean_absolute_difference_in_changes_between_members_as_percent_of_their_mean_size": null}, "ωB97M-V against RPA+rSE": {"on_each_member's_sign": {"agree": 2, "disagree": 0}, "on_each_pair's_order": {"agree": 0, "disagree": 0, "too_close_to_tell": 1}, "mean_difference": -0.045, "mean_absolute_difference_as_percent_of_the_mean_size": 16.4, "mean_absolute_difference_in_changes_between_members_as_percent_of_their_mean_size": null}}}]}